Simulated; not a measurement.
{"series": "Al clusters on bare α-Al₂O₃(0001)", "what_changes": "the number of atoms", "about": "These values are gathered from the members' own records, and the series may have further members that aren't given here. A pair of members is compared in the methods that have both. The methods disagree on it if two put it in opposite orders, each by more than any stated margin, and it's otherwise too close to tell if one is within that margin. Signs are counted likewise. A percentage is null where the mean size is within the margin. Agreement between methods doesn't show that they're right.", "quantities": [{"quantity": "heaped less flat, for the whole cluster (positive if flat is lower), in eV", "methods_and_checks": ["Slab DFT in our DFT code, on the lowest flat and heaped clusters that a search with learned potentials and DFT found. Each semilocal method relaxed those, and any hybrid's or VASP's values are single points. A positive binding is a gain. One that breaks or much stretches a bond of the slab counts as reacted, and is used only where no other was found, or where most clusters react. A cluster is heaped if an atom sits on top of others, or stands over 1.2 Å above one and clearly further from the slab, so an upright one counts. Any other is called flat, and can be tilted, puckered or even three-dimensional. Either may be a saddle. This method missed our own marks against measurements. In r²SCAN+rVV10, dimers' binding on metals had a median error of 47% (0.09 eV; always guessing the measured median gives 34%), too strong in 6 of 14, with the right sign in 10 of 11 changes over 0.1 eV. Lone atoms' binding, nearly all on metals, had a median error of 26% (0.53 eV; always guessing the measured median gives 15%), too strong in 21 of 26, with the right sign in 48 of 62 changes over 0.1 eV. Whether the flat cluster of six is the lower gave the observed wetting in 50 of 59 pairs, and wrongly said 'wets' in 9 and 'does not wet' in 0, while guessing that metals alone are wetted gets 50. No nitride, silica or passivated face was among these. The search can miss a form's lowest cluster, and the slab, its mesh or a sheet's cell can be too small. A search of twice the effort from another seed, on 25 random pairs whose surface mostly stays intact, ended over 0.1 eV lower for 8 of 129 structures and as much higher for 1 (by at most 1.2 eV, or 11% of that one's binding against free atoms). It found 6 forms that the first hadn't, and missed 3. With a denser mesh (and a metal one layer thicker) or a wider sheet, the binding per atom of 12 clusters of four against free atoms moved by at most 0.09 eV (2%). Heaped less flat moved by at most 0.11 eV (10% of its mean size), but for one case whose new search missed the lowest heap, by 2.0 eV."], "members": [{"member": "2 atoms", "r²SCAN+rVV10": -0.19, "PBEsol": -0.14, "rev-vdW-DF2": -0.12, "HSE06+D3(BJ)": -0.22}, {"member": "3 atoms", "note": "Its flat form's atoms differ in height by 1.9 Å, so that form isn't a level layer.", "r²SCAN+rVV10": -0.59, "PBEsol": -0.55, "rev-vdW-DF2": -0.51}, {"member": "4 atoms", "note": "Its flat form's atoms differ in height by 1.8 Å, so that form isn't a level layer.", "r²SCAN+rVV10": -0.46, "PBEsol": -0.57, "rev-vdW-DF2": -0.5, "HSE06+D3(BJ)": -0.61}, {"member": "5 atoms", "note": "Its flat form's atoms differ in height by 1.9 Å, so that form isn't a level layer.", "r²SCAN+rVV10": -0.08, "PBEsol": -0.14, "rev-vdW-DF2": -0.1}, {"member": "6 atoms", "note": "Its flat form's atoms differ in height by 1.8 Å, so that form isn't a level layer.", "r²SCAN+rVV10": -0.33, "HSE06+D3(BJ)": -0.69}], "agreement": {"margin": 0.05, "all methods": {"on_each_member's_sign": {"agree": 5, "disagree": 0}, "on_each_pair's_order": {"agree": 5, "disagree": 1, "too_close_to_tell": 2}}, "PBEsol against r²SCAN+rVV10": {"on_each_member's_sign": {"agree": 4, "disagree": 0}, "on_each_pair's_order": {"agree": 4, "disagree": 0, "too_close_to_tell": 2}, "mean_difference": -0.02, "mean_absolute_difference_as_percent_of_the_mean_size": 19.7, "mean_absolute_difference_in_changes_between_members_as_percent_of_their_mean_size": 32.2}, "rev-vdW-DF2 against r²SCAN+rVV10": {"on_each_member's_sign": {"agree": 4, "disagree": 0}, "on_each_pair's_order": {"agree": 4, "disagree": 0, "too_close_to_tell": 2}, "mean_difference": 0.0225, "mean_absolute_difference_as_percent_of_the_mean_size": 15.9, "mean_absolute_difference_in_changes_between_members_as_percent_of_their_mean_size": 25.0}, "HSE06+D3(BJ) against r²SCAN+rVV10": {"on_each_member's_sign": {"agree": 3, "disagree": 0}, "on_each_pair's_order": {"agree": 2, "disagree": 1}, "mean_difference": -0.18, "mean_absolute_difference_as_percent_of_the_mean_size": 55.1, "mean_absolute_difference_in_changes_between_members_as_percent_of_their_mean_size": 122.2}}}, {"quantity": "binding of the last atom, against a lone adatom, in eV", "methods_and_checks": ["Slab DFT in our DFT code, on the lowest flat and heaped clusters that a search with learned potentials and DFT found. Each semilocal method relaxed those, and any hybrid's or VASP's values are single points. A positive binding is a gain. One that breaks or much stretches a bond of the slab counts as reacted, and is used only where no other was found, or where most clusters react. A cluster is heaped if an atom sits on top of others, or stands over 1.2 Å above one and clearly further from the slab, so an upright one counts. Any other is called flat, and can be tilted, puckered or even three-dimensional. Either may be a saddle. This method missed our own marks against measurements. In r²SCAN+rVV10, dimers' binding on metals had a median error of 47% (0.09 eV; always guessing the measured median gives 34%), too strong in 6 of 14, with the right sign in 10 of 11 changes over 0.1 eV. Lone atoms' binding, nearly all on metals, had a median error of 26% (0.53 eV; always guessing the measured median gives 15%), too strong in 21 of 26, with the right sign in 48 of 62 changes over 0.1 eV. Whether the flat cluster of six is the lower gave the observed wetting in 50 of 59 pairs, and wrongly said 'wets' in 9 and 'does not wet' in 0, while guessing that metals alone are wetted gets 50. No nitride, silica or passivated face was among these. The search can miss a form's lowest cluster, and the slab, its mesh or a sheet's cell can be too small. A search of twice the effort from another seed, on 25 random pairs whose surface mostly stays intact, ended over 0.1 eV lower for 8 of 129 structures and as much higher for 1 (by at most 1.2 eV, or 11% of that one's binding against free atoms). It found 6 forms that the first hadn't, and missed 3. With a denser mesh (and a metal one layer thicker) or a wider sheet, the binding per atom of 12 clusters of four against free atoms moved by at most 0.09 eV (2%). Heaped less flat moved by at most 0.11 eV (10% of its mean size), but for one case whose new search missed the lowest heap, by 2.0 eV."], "members": [{"member": "2 atoms", "r²SCAN+rVV10": -0.24, "PBEsol": 0.12, "rev-vdW-DF2": -0.02, "HSE06+D3(BJ)": 0.16}, {"member": "3 atoms", "note": "Its flat form's atoms differ in height by 1.9 Å, so that form isn't a level layer.", "r²SCAN+rVV10": 0.85, "PBEsol": 0.79, "rev-vdW-DF2": 0.59}, {"member": "4 atoms", "note": "Its flat form's atoms differ in height by 1.8 Å, so that form isn't a level layer.", "r²SCAN+rVV10": 0.54, "PBEsol": 0.91, "rev-vdW-DF2": 0.65}, {"member": "5 atoms", "note": "Its flat form's atoms differ in height by 1.9 Å, so that form isn't a level layer.", "r²SCAN+rVV10": 0.88, "PBEsol": 0.89, "rev-vdW-DF2": 0.68}, {"member": "6 atoms", "note": "Its flat form's atoms differ in height by 1.8 Å, so that form isn't a level layer.", "r²SCAN+rVV10": 0.37, "PBEsol": 0.76, "rev-vdW-DF2": 0.47}], "agreement": {"margin": 0.05, "all methods": {"on_each_member's_sign": {"agree": 4, "disagree": 1}, "on_each_pair's_order": {"agree": 6, "disagree": 1, "too_close_to_tell": 3}}, "PBEsol against r²SCAN+rVV10": {"on_each_member's_sign": {"agree": 4, "disagree": 1}, "on_each_pair's_order": {"agree": 6, "disagree": 1, "too_close_to_tell": 3}, "mean_difference": 0.214, "mean_absolute_difference_as_percent_of_the_mean_size": 41.3, "mean_absolute_difference_in_changes_between_members_as_percent_of_their_mean_size": 46.3}, "rev-vdW-DF2 against r²SCAN+rVV10": {"on_each_member's_sign": {"agree": 4, "disagree": 0, "too_close_to_tell": 1}, "on_each_pair's_order": {"agree": 7, "disagree": 1, "too_close_to_tell": 2}, "mean_difference": -0.006, "mean_absolute_difference_as_percent_of_the_mean_size": 30.9, "mean_absolute_difference_in_changes_between_members_as_percent_of_their_mean_size": 46.7}}}, {"quantity": "energy per atom over the bulk metal, in eV", "methods_and_checks": ["Slab DFT in our DFT code, on the lowest flat and heaped clusters that a search with learned potentials and DFT found. Each semilocal method relaxed those, and any hybrid's or VASP's values are single points. A positive binding is a gain. One that breaks or much stretches a bond of the slab counts as reacted, and is used only where no other was found, or where most clusters react. A cluster is heaped if an atom sits on top of others, or stands over 1.2 Å above one and clearly further from the slab, so an upright one counts. Any other is called flat, and can be tilted, puckered or even three-dimensional. Either may be a saddle. This method missed our own marks against measurements. In r²SCAN+rVV10, dimers' binding on metals had a median error of 47% (0.09 eV; always guessing the measured median gives 34%), too strong in 6 of 14, with the right sign in 10 of 11 changes over 0.1 eV. Lone atoms' binding, nearly all on metals, had a median error of 26% (0.53 eV; always guessing the measured median gives 15%), too strong in 21 of 26, with the right sign in 48 of 62 changes over 0.1 eV. Whether the flat cluster of six is the lower gave the observed wetting in 50 of 59 pairs, and wrongly said 'wets' in 9 and 'does not wet' in 0, while guessing that metals alone are wetted gets 50. No nitride, silica or passivated face was among these. The search can miss a form's lowest cluster, and the slab, its mesh or a sheet's cell can be too small. A search of twice the effort from another seed, on 25 random pairs whose surface mostly stays intact, ended over 0.1 eV lower for 8 of 129 structures and as much higher for 1 (by at most 1.2 eV, or 11% of that one's binding against free atoms). It found 6 forms that the first hadn't, and missed 3. With a denser mesh (and a metal one layer thicker) or a wider sheet, the binding per atom of 12 clusters of four against free atoms moved by at most 0.09 eV (2%). Heaped less flat moved by at most 0.11 eV (10% of its mean size), but for one case whose new search missed the lowest heap, by 2.0 eV."], "members": [{"member": "2 atoms", "r²SCAN+rVV10": 0.97, "PBEsol": 1.01, "rev-vdW-DF2": 0.73}, {"member": "3 atoms", "note": "Its flat form's atoms differ in height by 1.9 Å, so that form isn't a level layer.", "r²SCAN+rVV10": 0.65, "PBEsol": 0.77, "rev-vdW-DF2": 0.53}, {"member": "4 atoms", "note": "Its flat form's atoms differ in height by 1.8 Å, so that form isn't a level layer.", "r²SCAN+rVV10": 0.56, "PBEsol": 0.62, "rev-vdW-DF2": 0.42}, {"member": "5 atoms", "note": "Its flat form's atoms differ in height by 1.9 Å, so that form isn't a level layer.", "r²SCAN+rVV10": 0.44, "PBEsol": 0.53, "rev-vdW-DF2": 0.34}, {"member": "6 atoms", "note": "Its flat form's atoms differ in height by 1.8 Å, so that form isn't a level layer.", "r²SCAN+rVV10": 0.45, "PBEsol": 0.49, "rev-vdW-DF2": 0.33}], "agreement": {"margin": 0.04, "all methods": {"on_each_member's_sign": {"agree": 5, "disagree": 0}, "on_each_pair's_order": {"agree": 9, "disagree": 0, "too_close_to_tell": 1}}, "PBEsol against r²SCAN+rVV10": {"on_each_member's_sign": {"agree": 5, "disagree": 0}, "on_each_pair's_order": {"agree": 9, "disagree": 0, "too_close_to_tell": 1}, "mean_difference": 0.07, "mean_absolute_difference_as_percent_of_the_mean_size": 11.4, "mean_absolute_difference_in_changes_between_members_as_percent_of_their_mean_size": 16.7}, "rev-vdW-DF2 against r²SCAN+rVV10": {"on_each_member's_sign": {"agree": 5, "disagree": 0}, "on_each_pair's_order": {"agree": 9, "disagree": 0, "too_close_to_tell": 1}, "mean_difference": -0.144, "mean_absolute_difference_as_percent_of_the_mean_size": 23.5, "mean_absolute_difference_in_changes_between_members_as_percent_of_their_mean_size": 23.8}}}]}